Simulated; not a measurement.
{"reaction": "MoCl5 + SiCl2 → Mo(SiCl3)Cl4", "what": "Insertion in the gas: SiCl2 inserts into the Mo–Cl bond.", "about": "One reaction of two uncharged molecules in the gas. The first is a precursor for atomic layer or chemical vapour deposition, a fragment of one or the product of its earlier exchanges, and the other a co-reactant, etchant, by-product or radical that it may meet. Such reactions run where doses overlap, and are only analogues of those on a surface. The reaction was listed by rule, so the same pair may react faster in another way, and its molecules may never have been made. Each is taken as a monomer, though some, such as BH3 and many of Al's, dimerise. Formulas show which atoms are joined, and no multiple bonds.", "method": {"program": "PySCF 2.15.1, in Gaussian basis sets with density fitting. Elements beyond Kr have scalar-relativistic core potentials, and lighter ones no relativity.", "search": "The learned potential OrbMol-v2 searched each molecule's shapes, conformers and spins. It sought the path from random guesses with the bonds half made, and by drawing the free molecules together, and followed each saddle down on both sides. Isomers of one complex are taken to interconvert freely.", "structures": "The lowest few forms of each molecule and the lowest path's saddles were relaxed in ωB97X-D3(BJ), in def2-TZVP with def2-SVP on C and H. So were that path's intermediates, and the reactants' complex and the deepest one where the potential binds them by over 34 kJ/mol, in one whole spin. That functional also gave the harmonic vibrations (by finite differences), the dipoles, the Mayer bond orders and the Hirshfeld charges, whose free atoms are spherical, spin-restricted Hartree–Fock ones.", "energies": "Single points on those structures in def2-TZVPD, with no counterpoise correction. ωB97M-V is the main method, and each molecule has the spin that is lowest in it. Open shells are unrestricted, and so is a singlet saddle, pair's complex or molecule with a partly filled d shell, where ωB97X-D3(BJ) finds that lower. Those states were tested for stability only in that functional, from which the others start. The d⁰ molecules of Cr, Ru and Os were tested too, unless a doubt says otherwise, but are taken as open shells only where all four functionals prefer that by 8 kJ/mol or more, since exact exchange favours it. Other singlet molecules are restricted and untested. r²SCAN has no exact exchange, and usually puts barriers too low. Spin–orbit coupling is left out, but for the levels of free O, OH and halogen atoms, which are from separate first-order PBE0 runs in our DFT code.", "CCSD(T)": "On restricted Hartree–Fock orbitals with a frozen core, in def2-TZVPP, plus MP2's change on going to def2-QZVPP. It isn't extrapolated to a complete basis. Transition metals' outer s and p shells, and the d shells of Ga to Br and In to I, are correlated in these valence bases with no counterpoise correction, which overbinds their saddles and complexes (by up to 26 kJ/mol, or 39%, in a few tests in MP2).", "thermal_terms": "Ideal gases at 1 bar, of rigid rotors with unscaled harmonic vibrations, each in one conformer. The entropy of modes under about 100 cm⁻¹ is damped by Grimme's formula. All the methods share these terms.", "rates": "Transition-state theory from the free reactants over each saddle, with Eckart's tunnelling. That is in series with their meeting, as hard spheres 5 Å across, and with the products' parting, by detailed balance with such a meeting (or for a single product, with its falling apart at kT/h). They're forward rates, in the limit of high pressure, with any complex in a steady state. An error of 10 kJ/mol changes one eightfold at 300 °C. The shared entropies' error can be tenfold too, and isn't in the spread."}, "known_errors": ["Against measurements on small molecules, ωB97M-V missed three of our five marks. Its reaction enthalpies are off by 7 kJ/mol on average (8%) in 27 cases with no transition metal, which passed, and by 20 (24%) in 14 with one, which missed. Its 16 rates of abstraction are off threefold on average, which passed. Its 12 other rates are off twentyfold, and their changes between like cases by 106%, which missed. The worst are its only two of transition metals: Ti(NMe2)4 with NH3 is ten million times too slow, for no known reason, and Fe(CO)4 with H2, which changes spin, 20,000 times too fast. Its 20 activation energies are off by 7 kJ/mol (42%), which missed. In that order CCSD(T), which lacks that Ti case, is off by 6%, 16%, elevenfold, eightfold and 21%. Four more cases have no calculated rate. Nearly all the rates are of silanes and germanes, and none is of Mo, W, Ru, Rh or Ir, nor of an exchange between centres, a silylation, an addition to an oxo or a transfer of O.", "In 47 random cases with a rate, most of them small, a separate search from other random starts gave one over ten times higher in 1 (2%), by 300,000 times, and over ten times lower in 2.", "DFT refines only the potential's lowest saddle for a stage, unless that fails. "], "molecules": {"MoCl5": {"spin": "doublet", "reacting_bonds": ["Mo–Cl 2.28 Å, order 1.13"], "charges_e": ["Mo +0.65"], "dipole_D": 1.23, "symmetry_number": 2}, "SiCl2": {"spin": "singlet", "dipole_D": 0.89, "symmetry_number": 2}, "Mo(SiCl3)Cl4": {"spin": "doublet", "reacting_bonds": ["Mo–Si 2.50 Å, order 0.90", "Si–Cl 2.02 Å, order 1.27"], "charges_e": ["Mo +0.51", "Si +0.23"], "dipole_D": 1.46, "symmetry_number": 1}}, "the_parted_bond_in_the_product": "Mo–Cl 4.01 Å, order 0.03", "reaction_enthalpy_at_298_K_kJ_mol": {"ωB97M-V": -187.5, "PW6B95-D3(BJ)": -189.1, "PBE0-D3(BJ)": -197.3, "r²SCAN-D4": -184.0, "CCSD(T)": -187.3, "range": "13.3 kJ/mol, 7% of their mean size", "signs": "agree"}, "of_which_zero_point_kJ_mol": 6.7, "reaction_entropy_at_298_K_J_mol_K": -181.8, "ωB97M-V_reaction_free_energy_at_1_bar_kJ_mol": {"100 °C": -119.0, "200 °C": -100.1, "300 °C": -81.4, "400 °C": -62.7}, "paths": [{"whole_spin": "doublet", "tries": 64, "path": "The lowest found. A lower one may exist.", "stages": [{"no_barrier": "On the potential the free reactants can fall together into the product with no barrier. ωB97X-D3(BJ) single points at 17 places on that approach, from +3 to -241 kJ/mol over those molecules in their lowest spins, show none over 4 kJ/mol, though one between two of them wouldn't show, and that functional and basis tend to bind more than ωB97M-V does."}], "lowest_complexes_found": [{"what": "the reactants' complex", "enthalpy_over_the_free_reactants_at_298_K_kJ_mol": {"ωB97M-V": -44.9, "PW6B95-D3(BJ)": -55.8, "PBE0-D3(BJ)": -56.0, "r²SCAN-D4": -51.8, "range": "11.1 kJ/mol, 21% of their mean size", "signs": "agree"}, "entropy_at_298_K_J_mol_K": -176.6, "parting": ["Mo–Cl 2.51 Å, order 0.61"], "forming": ["Mo–Si 3.47 Å, order 0.04", "Si–Cl 2.33 Å, order 0.65"], "other_bonds_between_the_two": ["Mo–Cl 2.51 Å, order 0.61"], "charge_on_the_first_reactants_atoms_e": 0.09, "spin_on_them": 0.96}]}], "rates": {"no_saddle": "The methods enter only by the reaction's free energy, so their agreement says nothing of the rate's error.", "°C": [100, 200, 300, 400], "log10_rate_constant_cm3_per_molecule_and_s": {"hard spheres": [-9.6, -9.5, -9.5, -9.5]}, "ωB97M-V_log10_chance_per_collision": [0.0, 0.0, 0.0, 0.0], "ωB97M-V_limited_at_300_°C_by": "the reactants' meeting, so this is only a ceiling, and the need to line up can make the real rate far lower"}, "doubts": ["A single product has to lose its energy in collisions, so at a reactor's low pressure the rate can be far lower, or the product may fall apart in another way."], "notes_on_the_results": {"doubts": ["In the product an atom bridges the metal and a Si (Si–Cl 2.07 Å, order 1.05), which its formula doesn't show."]}, "run_times": ["search over shapes, conformers and spins, with the learned potential OrbMol-v2, 3 runs (3 to 9 atoms): 10 to 39 s each on 4 vCPUs (AMD EPYC, Intel Xeon).", "ωB97X-D3(BJ) relaxations and vibrations, and single points in four functionals, in PySCF, 2 runs (6 to 9 atoms): 1,621 to 3,072 s each on 16 vCPUs (AMD EPYC).", "ωB97X-D3(BJ) relaxations and vibrations, and single points in four functionals, in PySCF (3 atoms): 74 s on 4 vCPUs (AMD EPYC).", "search for a reaction's path, with the learned potential OrbMol-v2 (9 atoms): 149 s on 16 vCPUs (AMD EPYC).", "ωB97X-D3(BJ) single points along a path, in PySCF (9 atoms): 2,840 s on 16 vCPUs (AMD EPYC).", "ωB97X-D3(BJ) relaxation of a complex, its vibrations, and single points in four functionals, in PySCF (9 atoms): 2,462 s on 16 vCPUs (Intel Xeon).", "CCSD(T) in a triple-zeta basis, and MP2 in that and a quadruple-zeta one, in PySCF (6 atoms): 2,445 s on 16 vCPUs (AMD EPYC).", "CCSD(T) in a triple-zeta basis, and MP2 in that and a quadruple-zeta one, in PySCF (3 atoms): 32 s on 4 vCPUs (AMD EPYC).", "CCSD(T) in a triple-zeta basis, and MP2 in that and a quadruple-zeta one, in PySCF (9 atoms): 19,896 s on 32 vCPUs (AMD EPYC)."]}